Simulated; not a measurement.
{"title": "Ordered monolayers of R–NH₂ (R = 1H,1H,2H,2H-perfluorodecyl) on bare W(110)", "method": "Plane-wave PAW DFT in VASP 6.6.1, at 0 K with no vibrations. rev-vdW-DF2 relaxed the structures, and r²SCAN+rVV10, optB88-vdW and BEEF-vdW are single points on those. The three vdW-DFs use VASP's recommended PAW datasets at 500 eV, and r²SCAN+rVV10 harder ones at 600 eV. The single points have real-space projectors, a dipole correction and on a metal a finer mesh of k-points than the relaxations. Smearing is Gaussian, of 0.15 eV on a metal and otherwise 0.03, and energies are extrapolated to none. At each density, rigid molecules with extended chains were packed from random starts, the learned potential PET-MAD-S with D3 relaxed and varied the best of those, and DFT relaxed the lowest few. The free molecule is the lowest of up to four conformers, with its chain extended.", "known_errors": "This kind of calculation missed our marks against measured monolayers, each of which was compared at its measured density, or else at the one with the lowest energy per molecule. For 33 layers the change of work function was off by 0.5 to 0.6 eV (69 to 87%, by the functional), mostly too negative, which is about as poor as guessing one value. Only 8 of those were measured from a clean face, and there rev-vdW-DF2 was off by 0.4 eV (56%). The tilts of 22 were off by 23° (109%), mostly too large. The thicknesses of 13 were off by 18%, and the densities of 18 by 19%, both mostly too small. The energies are unchecked. A second, harder search of 55 random layers found a packing over 0.1 eV lower for 3 of them, by up to 0.3 eV (16%). It moved their changes of work function, which depend strongly on the packing, by about 0.14 eV (12%) on average, and by up to 1.6 eV. Finer k-points moved 16 layers' energies by at most 0.02 eV (0.3% on average). The layer is a perfect crystal with at most three molecules in its cell, on a flat face. So small a cell can space the heads unevenly, which overstates a layer's crowding. A real layer has disordered chains, domains and pinholes, and may rebuild the face, as thiolates do on Cu, Ag and Au by binding adatoms. The search started from the stated form of the head, with acidic protons free to move, so another form may be lower. No barrier to forming the layer, or to its falling apart, was calculated. The energies leave out the entropy that a gas loses on binding, and any solvent, so they don't by themselves say which density forms. ", "face": {"name": "bare W(110)", "made": "The slab was cut from the bulk crystal, with 4 atomic layers. The lowest 2 are held at the bulk's places. It keeps the lattice constants of r²SCAN+rVV10, and was relaxed again in each layer's own cell."}, "molecule": {"formula": "C₁₀H₆F₁₇N", "smiles": "NCCC(F)(F)C(F)(F)C(F)(F)C(F)(F)C(F)(F)C(F)(F)C(F)(F)C(F)(F)F", "R": "1H,1H,2H,2H-perfluorodecyl"}, "equation": "R–NH₂ → RNH₂*", "notation": "* marks what is on the face, and a negative energy is downhill from the clean face and the gas. A tilt is from the face's normal, and the thickness runs from the clean face's highest atom to each molecule's highest, both other than H, and is averaged over the cell's molecules. The change of work function is that of the vacuum level over the face, against that under the slab.", "layers": [{"molecules_per_nm²": 3.54, "area_per_molecule_Å²": 28.3, "molecules_in_the_cell": 1, "k_points": "8×8", "energy_of_the_equation_per_molecule_eV": {"rev-vdW-DF2": -1.88, "r²SCAN+rVV10": -2.08, "optB88-vdW": -2.33, "BEEF-vdW": -1.81}, "energy_per_area_in_rev-vdW-DF2_eV_per_nm²": -6.6, "change_of_work_function_eV": {"rev-vdW-DF2": -1.36, "r²SCAN+rVV10": -1.47, "optB88-vdW": -1.35, "BEEF-vdW": -1.28}, "work_function_of_the_clean_slab_eV": {"rev-vdW-DF2": 5.07, "r²SCAN+rVV10": 5.01, "optB88-vdW": 5.05, "BEEF-vdW": 5.05}, "tilt_of_each_tail_degrees": [26], "thickness_Å": 14.6, "gauche_bonds_within_the_cell's_tails": 0, "each_molecule's_bonds_to_the_face_Å": ["N–W 2.30"], "packings_relaxed_with_the_potential": 71, "DFT's_other_packings_above_it_eV_per_molecule": [0.03, 0.03]}, {"molecules_per_nm²": 2.83, "area_per_molecule_Å²": 35.3, "molecules_in_the_cell": 1, "k_points": "6×8", "energy_of_the_equation_per_molecule_eV": {"rev-vdW-DF2": -1.99, "r²SCAN+rVV10": -2.25, "optB88-vdW": -2.47, "BEEF-vdW": -1.82}, "energy_per_area_in_rev-vdW-DF2_eV_per_nm²": -5.6, "change_of_work_function_eV": {"rev-vdW-DF2": -1.38, "r²SCAN+rVV10": -1.48, "optB88-vdW": -1.37, "BEEF-vdW": -1.32}, "work_function_of_the_clean_slab_eV": {"rev-vdW-DF2": 5.08, "r²SCAN+rVV10": 5.03, "optB88-vdW": 5.08, "BEEF-vdW": 5.07}, "tilt_of_each_tail_degrees": [48], "thickness_Å": 11.9, "gauche_bonds_within_the_cell's_tails": 0, "each_molecule's_bonds_to_the_face_Å": ["N–W 2.30"], "packings_relaxed_with_the_potential": 69, "DFT's_other_packings_above_it_eV_per_molecule": [0.01, 0.07]}, {"molecules_per_nm²": 2.36, "area_per_molecule_Å²": 42.4, "molecules_in_the_cell": 1, "k_points": "5×8", "energy_of_the_equation_per_molecule_eV": {"rev-vdW-DF2": -1.92, "r²SCAN+rVV10": -2.2, "optB88-vdW": -2.37, "BEEF-vdW": -1.68}, "energy_per_area_in_rev-vdW-DF2_eV_per_nm²": -4.5, "change_of_work_function_eV": {"rev-vdW-DF2": -1.29, "r²SCAN+rVV10": -1.39, "optB88-vdW": -1.28, "BEEF-vdW": -1.24}, "work_function_of_the_clean_slab_eV": {"rev-vdW-DF2": 5.07, "r²SCAN+rVV10": 5.01, "optB88-vdW": 5.06, "BEEF-vdW": 5.06}, "tilt_of_each_tail_degrees": [56], "thickness_Å": 10.9, "gauche_bonds_within_the_cell's_tails": 0, "each_molecule's_bonds_to_the_face_Å": ["N–W 2.31"], "packings_relaxed_with_the_potential": 80, "DFT's_other_packings_above_it_eV_per_molecule": [0.0, 0.01]}], "between_the_densities": {"molecules_per_nm²_with_the_lowest_energy_per_molecule": {"rev-vdW-DF2": 2.83, "r²SCAN+rVV10": 2.83, "optB88-vdW": 2.83, "BEEF-vdW": 2.83}, "one_density_is_within_0.05_eV_of_the_lowest_in_every_method": true, "energy_of_each_added_molecule_eV": {"from 2.36 to 2.83 per nm²": {"rev-vdW-DF2": -2.3, "r²SCAN+rVV10": -2.5, "optB88-vdW": -3.0, "BEEF-vdW": -2.5}, "from 2.83 to 3.54 per nm²": {"rev-vdW-DF2": -1.4, "r²SCAN+rVV10": -1.4, "optB88-vdW": -1.8, "BEEF-vdW": -1.8}}, "note": "An added molecule's energy is a small difference between two layers, which magnifies their errors several times."}, "structure_of_one_layer": {"molecules_per_nm²": 3.54, "cell_Å": [[5.476, 0.0, 0.0], [-1.825, 5.162, 0.0], [0.0, 0.0, 42.0]], "atoms_Å": ["W 0.91 1.29 1.00 held", "W 1.83 2.58 3.24 held", "W 2.72 3.88 5.50", "W 0.00 -0.00 7.64", "W 0.00 3.87 1.00 held", "W 2.74 0.00 3.24 held", "W 3.65 1.30 5.49", "W -0.91 2.58 7.66", "W 3.65 1.29 1.00 held", "W -0.91 2.58 3.24 held", "W -0.00 3.87 5.48", "W 2.73 -0.00 7.82", "W 2.74 3.87 1.00 held", "W 0.00 0.00 3.24 held", "W 0.93 1.28 5.50", "W 1.82 2.58 7.64", "N 2.76 -0.03 10.12", "C 2.02 -1.09 10.85", "C 2.39 -1.16 12.33", "C 1.61 -2.24 13.04", "F 1.63 -3.44 12.32", "F 0.27 -1.89 13.13", "C 2.15 -2.55 14.47", "F 3.29 -3.29 14.32", "F 2.49 -1.35 15.05", "C 1.17 -3.30 15.44", "F 0.17 -2.44 15.78", "F 0.64 -4.37 14.77", "C 1.86 -3.82 16.75", "F 2.71 -4.84 16.40", "F 2.60 -2.80 17.29", "C 0.88 -4.36 17.85", "F 0.16 -5.38 17.30", "F 0.02 -3.36 18.21", "C 1.59 -4.88 19.16", "F 2.20 -3.81 19.76", "F 2.55 -5.79 18.82", "C 0.63 -5.55 20.20", "F -0.38 -4.68 20.51", "F 0.09 -6.67 19.64", "C 1.30 -5.98 21.54", "F 1.75 -4.90 22.23", "F 0.38 -6.62 22.29", "F 2.34 -6.82 21.32", "H 2.45 0.91 10.41", "H 3.77 -0.08 10.32", "H 2.25 -2.04 10.34", "H 0.95 -0.90 10.70", "H 3.47 -1.38 12.45", "H 2.19 -0.21 12.85"]}, "run_times": ["rev-vdW-DF2 relaxation of a molecule in VASP, with the learned potential PET-MAD-S choosing the steps, 2 runs (34 atoms): 573 to 950 s each on 32 vCPUs (AMD EPYC, Intel Xeon).", "single points of a molecule in VASP, in rev-vdW-DF2, optB88-vdW, BEEF-vdW (34 atoms): 1,063 s on 32 vCPUs (AMD EPYC).", "single points of a molecule in VASP, in r²SCAN+rVV10 (34 atoms): 461 s on 32 vCPUs (AMD EPYC).", "search over packings with the learned potential PET-MAD-S and D3, 3 runs (50 to 58 atoms): 401 to 416 s each on 16 vCPUs (AMD EPYC).", "rev-vdW-DF2 relaxation in VASP, with the learned potential PET-MAD-S choosing the steps, 11 runs (16 to 50 atoms): 1,106 to 7,953 s each on 16 vCPUs (AMD EPYC, Intel Xeon).", "single points in VASP, in rev-vdW-DF2, optB88-vdW, BEEF-vdW, 7 runs (16 to 50 atoms): 2,171 to 4,276 s each on 16 vCPUs (AMD EPYC, Intel Xeon).", "single points in VASP, in r²SCAN+rVV10, 6 runs (16 to 58 atoms): 3,723 to 9,925 s each on 32 vCPUs (AMD EPYC, Intel Xeon).", "single points in VASP, in rev-vdW-DF2, with spin (50 atoms): 2,027 s on 16 vCPUs (AMD EPYC).", "rev-vdW-DF2 relaxation in VASP, with the learned potential PET-MAD-S choosing the steps, 6 runs (54 to 58 atoms): 2,153 to 6,914 s each on 32 vCPUs (AMD EPYC, Intel Xeon).", "single points in VASP, in rev-vdW-DF2, optB88-vdW, BEEF-vdW, 3 runs (54 to 58 atoms): 2,951 to 3,707 s each on 32 vCPUs (AMD EPYC, Intel Xeon).", "single points in VASP, in rev-vdW-DF2, with spin, 2 runs (54 to 58 atoms): 1,117 to 1,232 s each on 32 vCPUs (AMD EPYC)."]}